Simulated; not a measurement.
{"series": "3 layers of MoS₂, stacked as AbA BcB AbA", "what_changes": "the vertical field", "about": "These values are gathered from the members' own records, and the series may have further members that aren't given here. A pair of members is compared in the methods that have both. The methods disagree on it if two put it in opposite orders, each by more than any stated margin, and it's otherwise too close to tell if one is within that margin. Signs are counted likewise. A percentage is null where the mean size is within the margin. Agreement between methods doesn't show that they're right.", "quantities": [{"quantity": "the gap in the stack, in eV", "methods_and_checks": ["Plane-wave PAW DFT in VASP, for free-standing layers with static nuclei, each in its method's own structure. Any values in HSE06 or the RPA are instead single points on the r²SCAN+rVV10 structures. Each layer's type of structure is assumed, and it may never have been made in that form. A stacking's letters are its planes' sites from the bottom, with capitals for the anions and a space between layers. A step is the electrostatic potential in the vacuum above less that below. The response to a field wasn't checked against measurements. The atoms are held."], "members": [{"member": "−2 V/nm", "r²SCAN+rVV10": 0.918, "rev-vdW-DF2": 0.931, "LDA": 0.877, "HSE06": 1.307}, {"member": "−1 V/nm", "r²SCAN+rVV10": 1.053, "rev-vdW-DF2": 1.041, "LDA": 0.927}, {"member": "−0.4 V/nm", "r²SCAN+rVV10": 1.125, "rev-vdW-DF2": 1.064, "LDA": 0.942}, {"member": "0 V/nm", "r²SCAN+rVV10": 1.169, "rev-vdW-DF2": 1.069, "LDA": 0.945, "HSE06": 1.579}, {"member": "+0.4 V/nm", "r²SCAN+rVV10": 1.125, "rev-vdW-DF2": 1.064, "LDA": 0.942}, {"member": "+1 V/nm", "r²SCAN+rVV10": 1.053, "rev-vdW-DF2": 1.041, "LDA": 0.927}, {"member": "+2 V/nm", "r²SCAN+rVV10": 0.918, "rev-vdW-DF2": 0.931, "LDA": 0.877, "HSE06": 1.306}], "agreement": {"margin": 0.003, "all methods": {"on_each_member's_sign": {"agree": 7, "disagree": 0}, "on_each_pair's_order": {"agree": 16, "disagree": 0, "too_close_to_tell": 5}}, "rev-vdW-DF2 against r²SCAN+rVV10": {"on_each_member's_sign": {"agree": 7, "disagree": 0}, "on_each_pair's_order": {"agree": 18, "disagree": 0, "too_close_to_tell": 3}, "mean_difference": -0.0314, "mean_absolute_difference_as_percent_of_the_mean_size": 3.7, "mean_absolute_difference_in_changes_between_members_as_percent_of_their_mean_size": 43.3}, "LDA against r²SCAN+rVV10": {"on_each_member's_sign": {"agree": 7, "disagree": 0}, "on_each_pair's_order": {"agree": 16, "disagree": 0, "too_close_to_tell": 5}, "mean_difference": -0.132, "mean_absolute_difference_as_percent_of_the_mean_size": 12.6, "mean_absolute_difference_in_changes_between_members_as_percent_of_their_mean_size": 71.8}, "HSE06 against r²SCAN+rVV10": {"on_each_member's_sign": {"agree": 3, "disagree": 0}, "on_each_pair's_order": {"agree": 2, "disagree": 0, "too_close_to_tell": 1}, "mean_difference": 0.396, "mean_absolute_difference_as_percent_of_the_mean_size": 39.5, "mean_absolute_difference_in_changes_between_members_as_percent_of_their_mean_size": 8.8}}}]}